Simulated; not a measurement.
{"material": "Fm-3m SrO(100) on P6₃/mmc GaS(0001)", "family": "junctions of semiconductors and insulators", "design": {"substrate": "GaS", "film": "SrO", "fit": 1}, "method": "One abrupt interface between two stoichiometric slabs in vacuum, at 0 K, with the film strained to the substrate. Indices are on the axes of each space group's standard setting. Each crystal was relaxed beforehand in r²SCAN+rVV10 in VASP. The learned potential PET-MAD ranked its faces and endings, and with D3 chose the arrangement, and but for magnetic metals and some other magnets set the film's thinning and inner displacements and each slab's far face, which DFT holds as they are. r²SCAN+rVV10 in our DFT code (PAW, 480 eV, dipole correction) relaxed up to 6 Å on each side of the interface, and the same atoms of each slab alone, for up to three pairs of endings. The values are those of the pair with the highest work of separation less the cost of its two cuts, which is the potential's less what the bare slabs gain in DFT. Band edges are those of the unstrained bulk crystals in HSE06, plus any spin–orbit shift from r²SCAN in VASP, lined up by the atoms' potentials in each slab's middle, and followed to the interface along any field there.", "check_against_measurements": {"summary": "The valence offsets were compared with published measurements on 103 pairs, whatever face was measured, and the conduction offsets on 40, many of them derived from measured gaps. They were 0.91 and 0.93 eV off (root mean square). Half of the valence offsets were within 0.38 eV, but 19 missed by over 1 eV, and the worst by 3.9 eV. Sorted afterwards, those with a face that is said to be made neutral by a partly filled plane, or with a warning of a field, did no better than predicting no change, and those with a gap of over 6 eV were about 1.2 eV off. The work and the dipole are unchecked. About a fifth of the library was added after this comparison: most of its magnets, ordered alloys and semimetals, every crystal of over 24 atoms, and those with Pr, Nd or a noble gas.", "properties": {"valence offset": {"bar": "missed, with a mean error in a change of 0.92 eV, against a bar of 0.35 and 1.76 for predicting no change", "least_change_taken_as_resolved": "0.95 eV"}, "conduction offset": {"bar": "missed, with a mean error in a change of 0.70 eV, against a bar of 0.35 and 1.42 for predicting no change", "least_change_taken_as_resolved": "0.95 eV"}}}, "known_limit": "Our DFT code often warns that a k-mesh, which is shifted off Γ, lacks the crystal's symmetry. For 107 bulk crystals with that warning, the HSE06 gaps were within 0.1 eV of VASP's. Its effect on the slabs is untested.", "warnings": ["Nothing tests how far the two crystals would react in time, or whether this interface could be grown. Other faces, endings or oxygen contents can give very different values."], "substrate": {"formula": "GaS", "space_group": "P6_3/mmc", "lattice_lengths_A": [3.578, 3.578, 15.471], "face": "(0001)", "cells_in_the_ending": 1, "outer_planes_before_relaxing": "S, Ga at 1.1 Å", "on_the_relaxed_bare_face": "each element's outermost atom lies at a depth of 0.0 Å for S and 1.1 Å for Ga", "hse06_gap_eV": 2.28, "r2scan_rvv10_gap_without_spin_orbit_coupling_eV": 1.82, "spin_orbit_coupling_included": true, "bare_ionisation_energy_eV": 6.06, "bare_electron_affinity_eV": 3.79}, "film": {"formula": "SrO", "space_group": "Fm-3m", "lattice_lengths_A": [5.149, 5.149, 5.149], "face": "(100)", "cells_in_the_ending": 1, "outer_planes_before_relaxing": "SrO, SrO at 2.6 Å", "on_the_relaxed_bare_face": "each element's outermost atom lies at a depth of 0.0 Å for Sr and 0.1 Å for O", "note": "The lattice lengths are the unstrained crystal's, and the bare levels the strained film's.", "hse06_gap_eV": 4.77, "r2scan_rvv10_gap_without_spin_orbit_coupling_eV": 3.75, "spin_orbit_coupling_included": true, "bare_ionisation_energy_eV": 4.83, "bare_electron_affinity_eV": 0.06}, "fit": "5 cells of SrO(100) on 6 of GaS(0001), with [011] along [11-20], in 66.5 Å² and 142 atoms; the film is strained by +2.1% and −1.7% in the plane and +0.1% along its normal", "values": {"valence_offset_eV": 0.87, "conduction_offset_eV": 3.37, "work_of_separation_J_per_m2": 0.31, "shortest_distance_across_A": 3.3, "interface_dipole_eV": -0.36, "alignment": "staggered (type II), with the lower conduction edge in GaS and the higher valence edge in SrO"}, "standard_errors": {}, "definitions": {"valence_offset_eV": "The film's valence edge less the substrate's.", "conduction_offset_eV": "The film's conduction edge less the substrate's.", "work_of_separation_J_per_m2": "The energy to part the interface into two relaxed slabs, with the film still strained.", "shortest_distance_across_A": "The shortest distance between an atom of the substrate and one of the film.", "interface_dipole_eV": "How far joining raises the film's levels against the substrate's, from where a common vacuum level puts them."}, "search": ["the learned potential PET-MAD, with D3's dispersion, relaxed 32 placings, and has a work of separation of 0.54 J/m² for this one", "GaS ends, before relaxing and in one cell of its face, in S, Ga at 1.1 Å", "SrO ends, before relaxing and in one cell of its face, in SrO, SrO at 2.6 Å"], "other_endings": [], "bonding": "shortest distance across 3.30 Å (Sr–S, the film's atom first); contacts within 1.17 times their covalent radii and 0.7 Å of both atoms' shortest: Sr–S 6.0 per nm² at 3.30–3.48 Å", "structure": {"cell_A": [[3.578, 0.0, 0.0], [0.0, 18.594, 0.0], [0.0, 0.0, 51.84]], "symbols": "S Ga Ga S S Ga Ga S S Ga Ga S S Ga Ga S S Ga Ga S S Ga Ga S S Ga Ga S S Ga Ga S S Ga Ga S S Ga Ga S S Ga Ga S S Ga Ga S S Ga Ga S S Ga Ga S S Ga Ga S S Ga Ga S S Ga Ga S S Ga Ga S Sr O Sr O Sr O Sr O Sr O Sr O Sr O Sr O Sr O Sr O Sr O Sr O Sr O Sr O Sr O Sr O Sr O Sr O Sr O Sr O Sr O Sr O Sr O Sr O Sr O Sr O Sr O Sr O Sr O Sr O Sr O Sr O Sr O Sr O Sr O", "substrate_atoms": 72, "positions_from_the_learned_potential_A": [[0.0, 2.07, 6.55], [1.79, 1.04, 7.63], [1.79, 1.03, 10.08], [0.0, 2.07, 11.16], [1.79, 1.03, 14.31], [0.0, 2.07, 15.38], [0.0, 2.07, 17.82], [1.79, 1.03, 18.89], [0.0, 2.07, 22.04], [1.79, 1.04, 23.11], [1.79, 1.05, 25.57], [0.01, 2.09, 26.66], [1.79, 5.17, 6.55], [3.58, 4.13, 7.63], [0.0, 4.13, 10.08], [1.79, 5.16, 11.16], [0.0, 4.13, 14.31], [1.79, 5.16, 15.38], [1.79, 5.16, 17.82], [0.0, 4.13, 18.89], [1.79, 5.16, 22.04], [3.58, 4.14, 23.11], [3.57, 4.16, 25.56], [1.78, 5.19, 26.65], [0.0, 8.27, 6.55], [1.79, 7.23, 7.63], [1.79, 7.23, 10.08], [3.58, 8.26, 11.16], [1.79, 7.23, 14.31], [3.58, 8.26, 15.38], [3.58, 8.26, 17.82], [1.79, 7.23, 18.89], [3.58, 8.26, 22.04], [1.79, 7.23, 23.1], [1.81, 7.24, 25.53], [0.03, 8.26, 26.63], [1.79, 11.37, 6.55], [3.58, 10.33, 7.63], [0.0, 10.33, 10.08], [1.79, 11.36, 11.16], [3.58, 10.33, 14.31], [1.79, 11.36, 15.38], [1.79, 11.36, 17.82], [3.58, 10.33, 18.89], [1.79, 11.36, 22.04], [3.58, 10.33, 23.1], [3.58, 10.31, 25.54], [1.78, 11.33, 26.65], [0.0, 14.47, 6.55], [1.79, 13.43, 7.63], [1.79, 13.43, 10.08], [3.58, 14.46, 11.16], [1.79, 13.43, 14.31], [3.58, 14.46, 15.38], [3.58, 14.46, 17.82], [1.79, 13.43, 18.89], [3.58, 14.46, 22.04], [1.79, 13.43, 23.11], [1.79, 13.4, 25.56], [0.01, 14.44, 26.66], [1.79, 17.56, 6.55], [3.58, 16.53, 7.63], [0.0, 16.53, 10.08], [1.79, 17.56, 11.16], [0.0, 16.53, 14.31], [1.79, 17.56, 15.38], [1.79, 17.56, 17.82], [0.0, 16.53, 18.89], [1.79, 17.56, 22.04], [3.58, 16.53, 23.11], [0.0, 16.51, 25.57], [1.79, 17.56, 26.65], [1.17, 17.66, 45.29], [2.96, 15.79, 45.22], [2.96, 15.8, 42.74], [1.17, 17.66, 42.74], [1.17, 17.66, 40.17], [2.96, 15.8, 40.17], [2.96, 15.8, 37.59], [1.17, 17.66, 37.59], [1.17, 17.66, 35.01], [2.96, 15.8, 35.01], [2.96, 15.8, 32.43], [1.17, 17.65, 32.47], [1.18, 17.65, 29.86], [2.95, 15.8, 29.99], [1.17, 13.94, 45.29], [2.96, 12.07, 45.22], [2.96, 12.08, 42.74], [1.17, 13.94, 42.74], [1.17, 13.94, 40.17], [2.96, 12.08, 40.17], [2.96, 12.08, 37.59], [1.17, 13.94, 37.59], [1.17, 13.94, 35.01], [2.96, 12.08, 35.01], [2.96, 12.08, 32.43], [1.17, 13.94, 32.46], [1.17, 13.94, 29.84], [2.98, 12.08, 29.99], [1.17, 10.22, 45.29], [2.96, 8.35, 45.22], [2.96, 8.36, 42.74], [1.17, 10.22, 42.74], [1.17, 10.22, 40.17], [2.96, 8.36, 40.17], [2.96, 8.36, 37.59], [1.17, 10.22, 37.59], [1.17, 10.22, 35.01], [2.96, 8.36, 35.01], [2.96, 8.36, 32.42], [1.17, 10.22, 32.45], [1.17, 10.22, 29.84], [2.93, 8.35, 30.0], [1.17, 6.5, 45.29], [2.96, 4.63, 45.22], [2.96, 4.64, 42.74], [1.17, 6.5, 42.74], [1.17, 6.5, 40.17], [2.96, 4.64, 40.17], [2.96, 4.64, 37.59], [1.17, 6.5, 37.59], [1.17, 6.5, 35.01], [2.96, 4.64, 35.01], [2.96, 4.64, 32.42], [1.17, 6.5, 32.45], [1.17, 6.49, 29.83], [2.98, 4.63, 29.99], [1.17, 2.78, 45.29], [2.96, 0.92, 45.22], [2.96, 0.92, 42.74], [1.17, 2.78, 42.74], [1.17, 2.78, 40.17], [2.96, 0.92, 40.17], [2.96, 0.92, 37.59], [1.17, 2.78, 37.59], [1.17, 2.78, 35.01], [2.96, 0.92, 35.01], [2.96, 0.92, 32.43], [1.17, 2.78, 32.46], [1.17, 2.77, 29.82], [2.95, 0.91, 29.99]], "relaxed_positions_A": [[0.0, 2.07, 6.55], [1.79, 1.04, 7.63], [1.79, 1.03, 10.08], [0.0, 2.07, 11.16], [1.79, 1.03, 14.31], [0.0, 2.07, 15.38], [0.0, 2.07, 17.82], [1.79, 1.03, 18.89], [0.0, 2.07, 22.04], [1.79, 1.04, 23.12], [1.79, 1.05, 25.56], [0.01, 2.09, 26.64], [1.79, 5.17, 6.55], [3.58, 4.13, 7.63], [0.0, 4.13, 10.08], [1.79, 5.16, 11.16], [0.0, 4.13, 14.31], [1.79, 5.16, 15.38], [1.79, 5.16, 17.82], [0.0, 4.13, 18.89], [1.79, 5.16, 22.04], [3.58, 4.14, 23.12], [3.58, 4.16, 25.56], [1.78, 5.18, 26.64], [0.0, 8.27, 6.55], [1.79, 7.23, 7.63], [1.79, 7.23, 10.08], [3.58, 8.26, 11.16], [1.79, 7.23, 14.31], [3.58, 8.26, 15.38], [3.58, 8.26, 17.82], [1.79, 7.23, 18.89], [3.58, 8.26, 22.04], [1.79, 7.23, 23.11], [1.8, 7.24, 25.54], [0.02, 8.26, 26.63], [1.79, 11.37, 6.55], [3.58, 10.33, 7.63], [0.0, 10.33, 10.08], [1.79, 11.36, 11.16], [3.58, 10.33, 14.31], [1.79, 11.36, 15.38], [1.79, 11.36, 17.82], [3.58, 10.33, 18.89], [1.79, 11.36, 22.04], [3.58, 10.33, 23.11], [3.58, 10.32, 25.54], [1.78, 11.34, 26.64], [0.0, 14.47, 6.55], [1.79, 13.43, 7.63], [1.79, 13.43, 10.08], [3.58, 14.46, 11.16], [1.79, 13.43, 14.31], [3.58, 14.46, 15.38], [3.58, 14.46, 17.82], [1.79, 13.43, 18.89], [3.58, 14.46, 22.04], [1.79, 13.42, 23.11], [1.79, 13.4, 25.56], [0.0, 14.44, 26.64], [1.79, 17.56, 6.55], [3.58, 16.53, 7.63], [0.0, 16.53, 10.08], [1.79, 17.56, 11.16], [0.0, 16.53, 14.31], [1.79, 17.56, 15.38], [1.79, 17.56, 17.82], [0.0, 16.53, 18.89], [1.79, 17.56, 22.04], [3.58, 16.53, 23.12], [0.01, 16.51, 25.56], [1.79, 17.56, 26.63], [1.16, 17.65, 45.24], [2.95, 15.79, 45.17], [2.96, 15.8, 42.69], [1.16, 17.65, 42.69], [1.16, 17.65, 40.12], [2.95, 15.79, 40.12], [2.95, 15.79, 37.54], [1.16, 17.65, 37.54], [1.16, 17.65, 34.97], [2.95, 15.79, 34.97], [2.95, 15.79, 32.4], [1.16, 17.65, 32.39], [1.16, 17.65, 29.87], [2.95, 15.8, 29.92], [1.16, 13.93, 45.24], [2.95, 12.07, 45.17], [2.96, 12.08, 42.69], [1.16, 13.93, 42.69], [1.16, 13.93, 40.12], [2.95, 12.08, 40.12], [2.95, 12.08, 37.54], [1.16, 13.93, 37.54], [1.16, 13.93, 34.97], [2.95, 12.08, 34.97], [2.95, 12.08, 32.4], [1.16, 13.94, 32.38], [1.17, 13.94, 29.85], [2.97, 12.08, 29.92], [1.16, 10.22, 45.24], [2.95, 8.35, 45.17], [2.96, 8.36, 42.69], [1.16, 10.22, 42.69], [1.16, 10.22, 40.12], [2.95, 8.36, 40.12], [2.95, 8.36, 37.54], [1.16, 10.22, 37.54], [1.16, 10.22, 34.97], [2.95, 8.36, 34.97], [2.95, 8.36, 32.4], [1.16, 10.22, 32.37], [1.16, 10.22, 29.85], [2.93, 8.36, 29.93], [1.16, 6.5, 45.24], [2.95, 4.63, 45.17], [2.96, 4.64, 42.69], [1.16, 6.5, 42.69], [1.16, 6.5, 40.12], [2.95, 4.64, 40.12], [2.95, 4.64, 37.54], [1.16, 6.5, 37.54], [1.16, 6.5, 34.97], [2.95, 4.64, 34.97], [2.95, 4.64, 32.4], [1.16, 6.49, 32.37], [1.16, 6.49, 29.85], [2.97, 4.63, 29.92], [1.16, 2.78, 45.24], [2.95, 0.91, 45.17], [2.96, 0.92, 42.69], [1.16, 2.78, 42.69], [1.16, 2.78, 40.12], [2.95, 0.92, 40.12], [2.95, 0.92, 37.54], [1.16, 2.78, 37.54], [1.16, 2.78, 34.97], [2.95, 0.92, 34.97], [2.95, 0.92, 32.4], [1.16, 2.78, 32.37], [1.17, 2.77, 29.85], [2.95, 0.91, 29.93]], "largest_force_eV_per_A": 0.011}, "run_times": ["structure search with the learned potential PET-MAD and D3 (142 atoms): 156 s on 16 vCPUs (AMD EPYC).", "r²SCAN+rVV10 potentials and edges of a bulk crystal in our DFT code, 2 runs (2 to 8 atoms): 5 to 6 s each on 16 vCPUs (AMD EPYC, Intel Xeon).", "HSE06 band edges of a bulk crystal in our DFT code, 2 runs (2 to 8 atoms): 5 to 6 s each on 16 vCPUs (AMD EPYC, Intel Xeon).", "r²SCAN+rVV10 relaxation of a slab in our DFT code, 3 runs (70 to 142 atoms): 60 to 912 s each on 16 vCPUs (AMD EPYC).", "r²SCAN+rVV10 single point of a slab in our DFT code, 3 runs (70 to 142 atoms): 30 to 480 s each on 16 vCPUs (AMD EPYC, Intel Xeon)."]}